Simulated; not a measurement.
{"film": "amorphous In–Ga–Zn oxide (In:Ga:Zn = 1:3:2)", "defect": "an added N₂ molecule", "series": "N₂ molecules in amorphous In–Ga–Zn oxide (In:Ga:Zn = 1:3:2), from site to site", "method": "Plane-wave PAW DFT in our DFT code, at the one k-point (¼, ¼, ¼) and at the film's own fixed lattice. r²SCAN found the structures, with the middle of a smooth cutoff at 330 eV in the searches and then at 540 eV. HSE06, DD-PBE0 and HISS are single points at those structures, at 510 eV. DD-PBE0 has 1/ε∞ = 0.294 of exact exchange, by the film's calculated ε∞, and HISS is a double range-separated hybrid. An even number of electrons was relaxed without spin, and then tested for a lower magnetic state in r²SCAN, but not in the hybrids. \"HSE06, relaxed\" is no single point, but has each structure converged again in HSE06. At each charge DFT relaxed starting structures about the site. Where a first round of those gave a form of the wanted sort, with an even number of electrons, a learned potential proposed more. The lowest form of that sort was taken, which needn't be the lowest in the cell. Where hops were searched, it then settled, step by step, into any lower minimum that it reaches with its charge kept, either over less than 0.2 eV or, if that minimum is no hop away, by a way no higher than its lowest hop. The film wasn't annealed about it. Only whole, neutral N₂ was searched. The first starts lay within about 3.5 Å of the chosen O, and were followed wherever they relaxed to. No dispersion correction was added, which would lower a molecule's energy in the film. Its turning and rattling are treated as harmonic vibrations, which is crude in a wide void. A formation energy counts from the free molecule at rest. The edges are from a 2×2×2 mesh through Γ. Electrons that spread over more than a quarter of the atoms are the band's, and give no value. Atoms' charges and spins, lengths and harmonic wavenumbers are r²SCAN's, the last with all but the defect's own atoms held. A free energy adds the ideal gases, those atoms' modes and an O₂'s spin states, less the chosen O's three modes for each O of the film that those atoms include or replace, and no other change in the film's vibrations or edges. To see whether the glass itself had relaxed, each of r²SCAN's forms was undone and relaxed, which can miss a gain. A form one hop away wasn't, and may include one. It's the end of a hop that was recorded, and others may end lower. In, Ga and Zn count as bonded to O, F or N within 2.65, 2.35 and 2.5 Å, and to Cl within 0.35 more. Two anions are bonded within 2.1 Å, or 2.3 with Cl. A metal's count of O leaves out an added O₂. Its bond to O is broken or made if it passes that length by 0.15 Å on both sides. Coordinates are in Å from the middle of the defect's anions, or from the O that has most of a lone hole, as are a form's distances to the chosen site and to other forms. The film's change leaves out any atom that is added or taken out, with its bonds.", "film's_making": "The film is modelled by 8 cubic, periodic and stoichiometric cells of 168 atoms, with no surface and no hydrogen of their own. A learned potential cooled each from a melt, at 10 K/ps from 1,900 to 700 K, at no pressure. r²SCAN relaxed the cells to zero pressure, though a cube keeps a shear stress of about 1 GPa, and aged them: it put a vacancy (neutral, and +2) or a proton at each O, or a hydride beside each metal atom, relaxed, undid that and relaxed again, and kept any form that was over 0.04 eV lower with no O–O or metal–metal bond. A wider search can still find lower ones. A sputtered or ALD film isn't made so, and its structure may differ.", "known_errors": "At 30 sites of ten such defects in three compositions, r²SCAN's search was repeated with up to twice the starts and other random shakes. Of their 55 forms, 51 kept their energy within 0.05 eV. The other four differed by 0.3 to 0.5 eV (20 to 35% of r²SCAN's mean gap), two each way, so a search can miss a lower form. In cells four times as large, relaxed again in r²SCAN at the lower cutoff and with no new search, 55 formation energies moved by 0.13 eV, and 39 levels by 0.12 (root mean squares; both about 9% of that gap). Those of charged added O, of two holes and of two trapped electrons moved by up to 0.5. At the same structures, 16 r²SCAN levels differed in VASP by 0.04 eV, and 47 formation energies by 0.08 (root mean squares; 3 and 6% of that gap).", "lab_check": "No energy or level of this defect in an amorphous film was compared with a measurement, so those and their trends with composition are unchecked.", "cell": {"atoms": "In12 Ga36 Zn24 O96", "side_Å": 12.93, "film's_density_g/cm³": 5.48}, "site": "cell 7, site 107, an O that was chosen beside its cell's widest void", "cell's_gap_eV": {"r²SCAN": 1.64, "HSE06": 2.83, "DD-PBE0": 3.98, "HISS": 3.75, "HSE06, relaxed": 2.88}, "charges": [{"charge": "0", "starting_structures": "27", "it_is": "an N₂ molecule", "bonds": ["N–N at 1.094 Å"], "its_anions": [{"atom": "N", "its_metals_(and_how_many_O_each_has)": "none", "Bader_charge_e": -0.04}, {"atom": "N", "its_metals_(and_how_many_O_each_has)": "none", "Bader_charge_e": -0.03}], "from_the_chosen_site_Å": 2.67, "film's_change": {"furthest_move": "O by 0.36 Å"}, "atoms_within_3.5_Å_xyz": "N 0.40 0.30 -0.21; N -0.40 -0.30 0.21; O -0.94 2.01 1.49; O -1.59 -1.44 -1.75; O 0.89 -2.47 0.92; Zn 0.17 0.89 2.65; O 0.97 -0.31 -2.69; O 2.02 1.24 1.85; Ga -0.88 -0.16 -2.91; O -0.57 -0.81 3.12; Ga -3.05 -0.87 -0.85; Ga -0.24 3.39 0.52; O -3.37 0.71 -0.02", "its_own_atoms'_wavenumbers_cm⁻¹": [2393, 294, 256, 170, 115, 106], "formation_energy_eV": {"r²SCAN": 0.87, "HSE06": 1.21, "DD-PBE0": 1.17, "HISS": 1.08, "HSE06, relaxed": 1.21}, "to_add_for_a_free_energy_eV": {"against": "1 bar of N₂", "100 °C": 0.59}}], "note_on_the_runs": "A run of rough relaxations has up to four, with the time of all and the steps of the longest.", "run_times": ["rough r²SCAN relaxations of a search, in our DFT code, 8 runs (168 to 170 atoms): 174 to 944 s each on 4 vCPUs (AMD EPYC, Intel Xeon).", "relaxations with a learned potential, and not DFT (170 atoms): 7 s on one shared H100.", "r²SCAN relaxation and single point, in our DFT code (170 atoms): 311 s on 8 vCPUs (Intel Xeon).", "single points in HSE06, DD-PBE0, HISS, with the search for lower states, in our DFT code (170 atoms): 46 s on one H100.", "HSE06 relaxation and single point, in our DFT code (170 atoms): 29 s on one H100.", "r²SCAN force constants by finite differences, in our DFT code, 2 runs (168 to 170 atoms): 274 to 751 s each on 8 vCPUs (Intel Xeon).", "the molecule N₂ in each method, with its modes, in our DFT code (2 atoms): 301 s on 8 vCPUs (Intel Xeon).", "rough r²SCAN relaxations of a search, in our DFT code (168 atoms): 10 s on one H200.", "r²SCAN relaxation and single point, in our DFT code (168 atoms): 14 s on one H200.", "single points in HSE06, DD-PBE0, HISS, with the search for lower states, in our DFT code (168 atoms): 38 s on one H200.", "HSE06 relaxation and single point, in our DFT code (168 atoms): 30 s on one H200.", "single points in r²SCAN, HSE06, DD-PBE0, HISS, with the search for lower states, in our DFT code (168 atoms): 137 s on one H200.", "single points in HSE06, with the search for lower states, in our DFT code (168 atoms): 41 s on one H200."]}